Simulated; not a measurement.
{"material": "P-6m2 WN(10-10) on F-43m BAs(110)", "family": "metals on semiconductors and insulators", "design": {"substrate": "BAs", "film": "WN", "fit": 1}, "method": "One abrupt interface between two stoichiometric slabs in vacuum, at 0 K, with the film strained to the substrate. Indices are on the axes of each space group's standard setting. Each crystal was relaxed beforehand in r²SCAN+rVV10 in VASP. The learned potential PET-MAD ranked its faces and endings, and with D3 chose the arrangement, and but for magnetic metals and some other magnets set the film's thinning and inner displacements and each slab's far face, which DFT holds as they are. r²SCAN+rVV10 in our DFT code (PAW, 480 eV, dipole correction) relaxed up to 6 Å on each side of the interface, and the same atoms of each slab alone, for up to three pairs of endings. The values are those of the pair with the highest work of separation less the cost of its two cuts, which is the potential's less what the bare slabs gain in DFT. Band edges are those of the unstrained bulk crystals in HSE06, plus any spin–orbit shift from r²SCAN in VASP, lined up by the atoms' potentials in each slab's middle, and followed to the interface along any field there.", "check_against_measurements": {"summary": "The barriers were compared with published measurements on 249 pairs, whatever face was measured and with a pair's two barriers related by its measured gap, and were 0.45 eV off for electrons and 0.53 for holes (root mean square), with the largest misses on wide gaps. Their differences between two substrates under one metal beat predicting none, though for electrons only narrowly without the gaps of over 5 eV, but those between two metals on one substrate didn't: they were 0.44 eV off against 0.38, though 70% of those measured at 0.2 eV or more had the right sign. The works were compared with those of 62 pairs, mostly from liquid drops on ceramics or glass and then raised by 28% (the median by which the solid metals' calculated surface energies exceed their liquids' measured surface tensions), and were 0.76 J/m² too high on average, most of all on nitrides, SiC and diamond, and their differences were worse than predicting none (1.04 against 0.54 J/m²). The dipole is unchecked. Where two metals' barriers were calculated to differ by 0.65 eV or more, the measured difference was typically a third of that, so a ranking of metals is the calculation's, and may not hold in real contacts. The 25 electron barriers that were calculated at 0.6 eV or less, with 1.5 eV or more for holes, were 0.5 eV too low on average. About a fifth of the library was added after this comparison: most of its magnets, ordered alloys and semimetals, every crystal of over 24 atoms, and those with Pr, Nd or a noble gas. Eleven electron barriers with those metals, seven of them Cr's, were then 0.77 eV off, or 0.43 without Cr on BN, which was 2.2 eV too low. Three more were stopped unfinished.", "properties": {"electron barrier": {"bar": "missed, with an error in a change of substrate of 0.63 eV, against a bar of 0.40 and 1.31 for predicting no change", "least_change_taken_as_resolved": "0.65 eV"}, "hole barrier": {"bar": "missed, with an error in a change of substrate of 0.80 eV, against a bar of 0.40 and 1.71 for predicting no change", "least_change_taken_as_resolved": "0.8 eV"}}, "failed": {"a barrier's change between two metals on one substrate": "an error of 0.44 eV, against a bar of 0.40 and 0.38 for predicting no change", "work of separation": "an error in a change of 1.04 J/m², against a bar of 0.45 and 0.54 for predicting no change"}}, "known_limit": "Against measurements of liquid metals on crystals with a gap, this method's works of separation did worse than predicting no change. They are those of ideal, clean faces, and can be many times the measured ones, above all on diamond, SiC and nitrides. Our DFT code often warns that a k-mesh, which is shifted off Γ, lacks the crystal's symmetry. For 107 bulk crystals with that warning, the HSE06 gaps were within 0.1 eV of VASP's. Its effect on the slabs is untested.", "warnings": ["Nothing tests how far the two crystals would react in time, or whether this interface could be grown. Other faces, endings or oxygen contents can give very different values."], "caution": "Some of these results are doubtful; see the notes after them.", "substrate": {"formula": "BAs", "space_group": "F-43m", "lattice_lengths_A": [4.78, 4.78, 4.78], "face": "(110)", "cells_in_the_ending": 1, "outer_planes_before_relaxing": "BAs, BAs at 1.7 Å", "on_the_relaxed_bare_face": "each element's outermost atom lies at a depth of 0.0 Å for As and 0.5 Å for B", "hse06_gap_eV": 1.75, "r2scan_rvv10_gap_without_spin_orbit_coupling_eV": 1.34, "spin_orbit_coupling_included": true, "bare_ionisation_energy_eV": 5.45, "bare_electron_affinity_eV": 3.69}, "film": {"formula": "WN", "space_group": "P-6m2", "lattice_lengths_A": [2.845, 2.845, 2.888], "face": "(10-10)", "cells_in_the_ending": 1, "outer_planes_before_relaxing": "N, W at 0.8 Å, N at 2.5 Å", "on_the_relaxed_bare_face": "each element's outermost atom lies at a depth of 0.0 Å for N and 0.7 Å for W", "note": "The lattice lengths are the unstrained crystal's, and the bare levels the strained film's.", "bare_work_function_eV": 5.18}, "fit": "6 cells of WN(10-10) on 3 of BAs(110), with [0001] along [1-1-2], in 48.5 Å² and 144 atoms; the film is strained by +1.4% and −3.0% in the plane and +0.7% along its normal", "values": {"electron_barrier_eV": 1.54, "hole_barrier_eV": 0.21, "work_of_separation_J_per_m2": 1.0, "shortest_distance_across_A": 1.48, "interface_dipole_eV": -0.06}, "standard_errors": {"electron_barrier_eV": 0.2, "hole_barrier_eV": 0.2, "interface_dipole_eV": 0.2}, "definitions": {"electron_barrier_eV": "The substrate's conduction edge less the Fermi level.", "hole_barrier_eV": "The Fermi level less the substrate's valence edge.", "work_of_separation_J_per_m2": "The energy to part the interface into two relaxed slabs, with the film still strained.", "shortest_distance_across_A": "The shortest distance between an atom of the substrate and one of the film.", "interface_dipole_eV": "How far joining raises the film's levels against the substrate's, from where a common vacuum level puts them.", "standard_errors": "Rough allowances for tied endings, a field in a slab, charge in r²SCAN's bands or a semimetal's gap on the k-mesh. They aren't statistical, and leave out the method's own error."}, "search": ["the learned potential PET-MAD, with D3's dispersion, relaxed 32 placings, and has a work of separation of 0.78 J/m² for this one", "BAs ends, before relaxing and in one cell of its face, in BAs, BAs at 1.7 Å", "WN ends, before relaxing and in one cell of its face, in N, W at 0.8 Å, N at 2.5 Å"], "other_endings": [], "bonding": "shortest distance across 1.48 Å (N–B, the film's atom first); contacts within 1.17 times their covalent radii and 0.7 Å of both atoms' shortest: N–B 2.1 per nm² at 1.48 Å, W–B 4.1 per nm² at 2.18–2.24 Å, W–As 6.2 per nm² at 2.57–3.08 Å", "structure": {"cell_A": [[3.38, 4.78, 0.0], [-6.761, 4.78, 0.0], [0.0, 0.0, 48.0]], "symbols": "B As B As B As B As B As B As B As B As B As B As B As B As B As B As B As B As B As B As B As B As B As B As B As B As B As B As B As B As B As B As B As B As B As B As B As B As B As B As B As B As B As B As W N W N W N W N W N W N W N W N W N W N W N W N W N W N W N W N W N W N W N W N W N W N W N W N W N W N W N W N W N W N", "substrate_atoms": 84, "positions_from_the_learned_potential_A": [[-1.69, 6.9, 7.03], [-3.38, 5.9, 6.5], [-3.38, 9.56, 8.33], [-5.07, 3.61, 8.35], [-1.69, 7.16, 10.05], [-3.38, 5.97, 10.03], [-3.38, 4.78, 11.72], [-1.69, 8.37, 11.72], [-1.69, 7.17, 13.41], [-3.38, 5.98, 13.41], [-3.38, 4.78, 15.1], [-5.07, 3.59, 15.1], [-1.69, 7.17, 16.79], [-3.38, 5.98, 16.79], [-3.38, 9.56, 18.48], [-5.07, 3.59, 18.48], [-1.69, 7.17, 20.18], [-3.38, 5.98, 20.18], [-3.38, 4.78, 21.87], [-5.07, 3.59, 21.87], [-1.69, 7.17, 23.56], [-3.38, 5.98, 23.56], [-3.36, 4.8, 25.24], [-5.05, 3.61, 25.26], [-1.66, 7.24, 27.0], [-3.36, 6.06, 26.88], [-3.27, 4.84, 28.48], [-5.01, 3.74, 28.74], [-5.07, 6.9, 7.03], [-0.0, 1.12, 6.5], [-0.0, 4.78, 8.33], [1.69, 3.61, 8.35], [-5.07, 7.16, 10.05], [0.0, 1.19, 10.03], [0.0, 0.0, 11.72], [1.69, 3.59, 11.72], [1.69, 2.39, 13.41], [0.0, 1.2, 13.41], [0.0, 0.0, 15.1], [1.69, 3.59, 15.1], [-5.07, 7.17, 16.79], [0.0, 1.2, 16.79], [-0.0, 4.78, 18.48], [1.69, 3.59, 18.48], [1.69, 2.39, 20.18], [0.0, 1.2, 20.18], [0.0, 0.0, 21.87], [1.69, 3.59, 21.87], [-5.07, 7.17, 23.56], [-0.0, 1.2, 23.56], [-3.37, 9.54, 25.25], [1.68, 3.58, 25.24], [1.68, 2.38, 26.92], [0.01, 1.15, 26.96], [3.32, 4.79, 28.68], [1.65, 3.52, 28.63], [-1.69, 2.12, 7.03], [-0.0, 5.9, 6.5], [-3.38, 4.78, 8.33], [-1.69, 3.61, 8.35], [-1.69, 2.38, 10.05], [0.0, 5.97, 10.03], [0.0, 4.78, 11.72], [-1.69, 3.59, 11.72], [-1.69, 2.39, 13.41], [0.0, 5.98, 13.41], [0.0, 4.78, 15.1], [-1.69, 3.59, 15.1], [-1.69, 2.39, 16.79], [0.0, 5.98, 16.79], [-3.38, 4.78, 18.48], [-1.69, 3.59, 18.48], [-1.69, 2.39, 20.18], [0.0, 5.98, 20.18], [0.0, 4.78, 21.87], [-1.69, 3.59, 21.87], [-1.69, 2.39, 23.56], [-0.0, 5.98, 23.56], [-0.02, 4.77, 25.22], [-1.7, 3.57, 25.22], [-1.68, 2.26, 26.83], [-0.04, 5.96, 26.91], [-0.07, 4.64, 28.44], [-1.8, 3.48, 28.38], [-4.69, 3.74, 41.5], [-4.98, 5.73, 40.77], [-5.82, 4.54, 39.11], [0.66, 1.75, 38.25], [-4.7, 3.74, 36.62], [-4.98, 5.73, 35.78], [-5.81, 4.54, 34.15], [0.72, 1.83, 33.38], [-4.81, 3.67, 31.63], [-4.98, 5.69, 30.94], [-3.0, 6.13, 41.5], [-3.29, 8.12, 40.77], [-4.13, 6.93, 39.11], [2.35, 4.14, 38.25], [-3.01, 6.13, 36.62], [-3.29, 8.12, 35.78], [-4.13, 6.92, 34.16], [2.27, 4.04, 33.39], [-3.05, 6.05, 31.4], [-3.34, 8.0, 30.98], [-0.19, 0.55, 41.5], [-0.47, 2.55, 40.77], [-1.31, 1.35, 39.11], [-1.59, 3.35, 38.25], [-0.19, 0.55, 36.62], [-0.47, 2.54, 35.78], [-1.3, 1.34, 34.18], [-1.63, 3.28, 33.37], [-0.17, 0.54, 30.85], [-0.49, 2.58, 30.93], [1.5, 2.94, 41.5], [1.22, 4.94, 40.77], [0.38, 3.74, 39.11], [0.1, 5.74, 38.25], [1.5, 2.94, 36.62], [1.22, 4.93, 35.78], [0.37, 3.74, 34.16], [0.16, 5.8, 33.43], [1.46, 2.96, 31.68], [1.19, 4.93, 30.95], [-2.44, 2.15, 41.5], [-2.72, 4.14, 40.77], [-3.57, 2.95, 39.11], [-3.85, 4.94, 38.25], [-2.44, 2.14, 36.62], [-2.72, 4.13, 35.78], [-3.56, 2.95, 34.16], [-3.83, 4.93, 33.24], [-2.37, 2.07, 31.76], [-2.62, 5.42, 29.68], [-0.75, 4.54, 41.5], [-1.03, 6.53, 40.77], [-1.88, 5.34, 39.11], [-2.16, 7.33, 38.25], [-0.75, 4.53, 36.62], [-1.03, 6.52, 35.78], [-1.87, 5.34, 34.11], [-2.14, 7.35, 33.37], [-0.86, 4.61, 30.47], [-0.83, 6.6, 31.04]], "relaxed_positions_A": [[-1.69, 6.9, 7.03], [-3.38, 5.9, 6.5], [-3.38, 9.56, 8.33], [-5.07, 3.61, 8.35], [-1.69, 7.16, 10.05], [-3.38, 5.97, 10.03], [-3.38, 4.78, 11.72], [-1.69, 8.37, 11.72], [-1.69, 7.17, 13.41], [-3.38, 5.98, 13.41], [-3.38, 4.78, 15.1], [-5.07, 3.59, 15.1], [-1.69, 7.17, 16.79], [-3.38, 5.98, 16.79], [-3.38, 9.56, 18.48], [-5.07, 3.59, 18.48], [-1.69, 7.17, 20.18], [-3.38, 5.98, 20.18], [-3.38, 4.78, 21.87], [-5.07, 3.59, 21.87], [-1.69, 7.17, 23.56], [-3.38, 5.98, 23.56], [-3.36, 4.8, 25.25], [-5.05, 3.6, 25.27], [-1.66, 7.24, 27.01], [-3.35, 6.05, 26.9], [-3.26, 4.86, 28.54], [-5.02, 3.76, 28.73], [-5.07, 6.9, 7.03], [-0.0, 1.12, 6.5], [-0.0, 4.78, 8.33], [1.69, 3.61, 8.35], [-5.07, 7.16, 10.05], [0.0, 1.19, 10.03], [0.0, 0.0, 11.72], [1.69, 3.59, 11.72], [1.69, 2.39, 13.41], [0.0, 1.2, 13.41], [0.0, 0.0, 15.1], [1.69, 3.59, 15.1], [-5.07, 7.17, 16.79], [0.0, 1.2, 16.79], [0.0, 4.78, 18.48], [1.69, 3.59, 18.48], [1.69, 2.39, 20.18], [0.0, 1.2, 20.18], [0.0, 0.0, 21.87], [1.69, 3.59, 21.87], [-5.07, 7.17, 23.56], [0.0, 1.2, 23.56], [-3.37, 9.54, 25.25], [1.68, 3.59, 25.24], [1.69, 2.37, 26.91], [0.01, 1.15, 26.95], [3.31, 4.83, 28.7], [1.66, 3.5, 28.64], [-1.69, 2.12, 7.03], [-0.0, 5.9, 6.5], [-3.38, 4.78, 8.33], [-1.69, 3.61, 8.35], [-1.69, 2.38, 10.05], [0.0, 5.97, 10.03], [0.0, 4.78, 11.72], [-1.69, 3.59, 11.72], [-1.69, 2.39, 13.41], [0.0, 5.98, 13.41], [0.0, 4.78, 15.1], [-1.69, 3.59, 15.1], [-1.69, 2.39, 16.79], [0.0, 5.98, 16.79], [-3.38, 4.78, 18.48], [-1.69, 3.59, 18.48], [-1.69, 2.39, 20.18], [0.0, 5.98, 20.18], [0.0, 4.78, 21.87], [-1.69, 3.59, 21.87], [-1.69, 2.39, 23.56], [0.0, 5.98, 23.56], [-0.02, 4.77, 25.23], [-1.69, 3.57, 25.22], [-1.68, 2.26, 26.83], [-0.04, 5.94, 26.93], [-0.07, 4.61, 28.46], [-1.83, 3.43, 28.46], [-4.71, 3.77, 41.48], [-4.99, 5.76, 40.75], [-5.84, 4.57, 39.09], [0.64, 1.78, 38.23], [-4.71, 3.76, 36.6], [-4.99, 5.75, 35.76], [-5.82, 4.57, 34.11], [0.7, 1.86, 33.36], [-4.78, 3.73, 31.62], [-4.96, 5.75, 30.97], [-3.02, 6.16, 41.48], [-3.3, 8.15, 40.75], [-4.15, 6.96, 39.09], [2.33, 4.17, 38.23], [-3.02, 6.15, 36.6], [-3.3, 8.14, 35.76], [-4.14, 6.96, 34.16], [2.27, 4.08, 33.35], [-3.04, 6.11, 31.47], [-3.33, 8.06, 31.04], [-0.2, 0.58, 41.48], [-0.48, 2.57, 40.75], [-1.33, 1.38, 39.09], [-1.61, 3.37, 38.23], [-0.21, 0.58, 36.6], [-0.49, 2.57, 35.76], [-1.31, 1.37, 34.17], [-1.66, 3.29, 33.36], [-0.18, 0.6, 30.86], [-0.47, 2.64, 30.9], [1.49, 2.97, 41.48], [1.21, 4.96, 40.75], [0.36, 3.77, 39.09], [0.08, 5.76, 38.23], [1.48, 2.97, 36.6], [1.2, 4.96, 35.76], [0.35, 3.78, 34.14], [0.14, 5.82, 33.39], [1.46, 3.0, 31.67], [1.19, 4.97, 30.95], [-2.46, 2.17, 41.48], [-2.74, 4.17, 40.75], [-3.58, 2.97, 39.09], [-3.86, 4.97, 38.23], [-2.46, 2.17, 36.6], [-2.74, 4.16, 35.76], [-3.58, 2.96, 34.14], [-3.85, 4.94, 33.27], [-2.39, 2.12, 31.75], [-2.61, 5.46, 29.73], [-0.77, 4.56, 41.48], [-1.05, 6.56, 40.75], [-1.89, 5.36, 39.09], [-2.17, 7.36, 38.23], [-0.77, 4.56, 36.6], [-1.05, 6.55, 35.76], [-1.9, 5.35, 34.09], [-2.17, 7.35, 33.33], [-0.85, 4.64, 30.49], [-0.85, 6.62, 31.03]], "largest_force_eV_per_A": 0.077}, "notes_on_the_results": {"warnings": ["The Fermi level has reached r²SCAN's own valence band, whose carriers hold it back, so the barriers are less sure. The edges are read just behind the relaxed atoms.", "The joined cell has rearranged, moving an atom of N in WN by 1.7 Å, and another search could end elsewhere.", "The crystals have begun to react or mix, and the values include that. These atoms have lost at least half of their shortest bonds to their own crystal, and are bonded to the other: 1 N of WN (from W to B)."]}, "run_times": ["structure search with the learned potential PET-MAD and D3 (144 atoms): 227 s on 16 vCPUs (Intel Xeon).", "r²SCAN+rVV10 potentials and edges of a bulk crystal in our DFT code (2 atoms): 4 s on 16 vCPUs (AMD EPYC).", "HSE06 band edges of a bulk crystal in our DFT code (2 atoms): 8 s on 16 vCPUs (Intel Xeon).", "r²SCAN+rVV10 relaxation of a slab in our DFT code, 3 runs (60 to 144 atoms): 72 to 287 s each on 16 vCPUs (AMD EPYC, Intel Xeon).", "r²SCAN+rVV10 single point of a slab in our DFT code, 3 runs (60 to 144 atoms): 59 to 369 s each on 16 vCPUs (Intel Xeon)."]}